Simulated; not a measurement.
{"formula": "Pd6InO8", "space_group": "Fm-3m", "property": "orbital make-up of the electronic states", "method": {"name": "r²SCAN, with Löwdin's projections of the states", "program": "our DFT code", "known_error": "In our tests on 61 crystals, our DFT code and VASP agreed within 0.05 eV on a centre and 1 point on a share nine times in ten, but another choice of orbitals often changes a share by 10 to 60% of itself, and typically moves a centre by 0.1 eV, or by 0.3 for an early metal's d and 0.7 for a metal's p."}, "notes": ["Our DFT code projects the states on free atoms' orbitals, made orthogonal by Löwdin's method, and our own script averages over energy, so counts and shares are approximate.", "A shell's centre is the mean energy of the middle 80% of its filled states, over all its element's atoms, and its marks are the means around their 10% and 90% points. Its count includes its share of the bonds, so a formally empty shell has one too.", "What a shell has below the lowest energy that is counted, as in the 2s bands of N, O and F, is left out, so its count can be short.", "Energies are from the Fermi level, and states are counted down to −12 eV, or −17 for In 5s. A shell may have gaps between its marks, so its centre is a mean and needn't be a level. Weight in a distant band can pull a mark far out, and the centre too.", "Densities of states are of both spins, and are converged to about 5%, except beside narrow peaks and in dips. Those at the Fermi level are averaged over about 0.1 eV, so beside a steep edge they take in its tail.", "The rest of the states lies in shells that aren't named, such as most elements' outer s, or in no orbital, as between the atoms. Most metals' empty p shells aren't projected on, so their neighbours' counts and shares take in part of that weight.", "These states are calculated without spin–orbit coupling, which would split In 5p."], "structure": {"cell": {"a": 9.519}, "sites": [["Pd", "24d", 0, 0.25, 0.25], ["In", "4a", 0, 0, 0], ["O", "32f", 0.1383, 0.1383, 0.1383]], "relaxed_in": "r²SCAN", "starting_structure": "a guess, made by putting other elements into another crystal's structure, and relaxing or resizing it with learned potentials"}, "values": {"filled_shells": {"Pd 4d": {"electrons_per_atom": 8.5, "centre_eV": -2.09, "lower_mark_eV": -5.9, "upper_mark_eV": -0.4}, "In 5s": {"electrons_per_atom": 0.6, "centre_eV": -4.6, "lower_mark_eV": -7.3, "upper_mark_eV": -0.7}, "In 5p": {"electrons_per_atom": 0.7, "centre_eV": -4.31, "lower_mark_eV": -6.7, "upper_mark_eV": -0.5}, "O 2p": {"electrons_per_atom": 4.9, "centre_eV": -4.2, "lower_mark_eV": -6.5, "upper_mark_eV": -0.7}}, "states_at_the_fermi_level_per_eV_per_atom": 0.44, "mean_states_per_eV_per_atom_in_ranges_from_the_fermi_level": {"−1.5 to 0 eV": 1.33, "−0.3 to 0 eV": 0.81, "0 to 0.3 eV": 0.22, "0 to 1.5 eV": 0.045}, "shares_at_the_fermi_level_percent": {"Pd 4d": 69, "O 2p": 21, "the rest": 10}, "states_at_the_fermi_level_per_eV_per_atom_of_its_element": {"Pd 4d": 0.75, "In 5s": 0.0, "In 5p": 0.011, "O 2p": 0.17}}, "ground_state": {"method": "r²SCAN", "program": "our DFT code", "energy_above_hull_meV_per_atom": 0, "magnetic_order": "none"}, "notes_on_the_results": {"notes": ["Within 1.5 eV of the Fermi level the density of states, per eV and atom and averaged over about 0.1 eV, is highest (1.94) at −0.75 eV. It stays above half of that from −1.13 to −0.23 eV. Unaveraged, it is under 0.002, as in a gap or a very light band, from about +0.33 to +1.53 eV.", "The remaining notes are on the crystal's structure and ground state.", "The ground state's Fermi level lies about 0.3 eV below a gap of about 1.2 eV, with 1 hole between them for every 15 atoms."]}, "run_times": {"this_property": ["Our DFT code, r²SCAN single point with density of states (15 atoms, 7×7×7 k-mesh, 12×12×12 k-mesh for the density of states): 12 s on 16 vCPUs (AMD EPYC)."]}}